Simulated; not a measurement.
{"formula": "Li5MnN4", "space_group": "Pmmn", "property": "orbital make-up of the electronic states", "method": {"name": "r²SCAN, with Löwdin's projections of the states", "program": "our DFT code", "known_error": "In our tests on 61 crystals, our DFT code and VASP agreed within 0.05 eV on a centre and 1 point on a share nine times in ten, but another choice of orbitals often changes a share by 10 to 60% of itself, and typically moves a centre by 0.1 eV, or by 0.3 for an early metal's d and 0.7 for a metal's p."}, "notes": ["Our DFT code projects the states on free atoms' orbitals, made orthogonal by Löwdin's method, and our own script averages over energy, so counts and shares are approximate.", "A shell's centre is the mean energy of the middle 80% of its filled states, over all its element's atoms, and its marks are the means around their 10% and 90% points. Its count includes its share of the bonds, so a formally empty shell has one too.", "What a shell has below the lowest energy that is counted, as in the 2s bands of N, O and F, is left out, so its count can be short.", "Energies are from the valence-band top, and states are counted down to −12 eV. A shell may have gaps between its marks, so its centre is a mean and needn't be a level. Weight in a distant band can pull a mark far out, and the centre too.", "The shares of the highest filled and the lowest empty state are means over any states that are degenerate with them. Those within 0.3 eV can differ, since a flatter band nearby can outweigh that state.", "The rest of the states lies in shells that aren't named, such as most elements' outer s, or in no orbital, as between the atoms. Most metals' empty p shells aren't projected on, so their neighbours' counts and shares take in part of that weight.", "The remaining notes are on the crystal's structure and ground state.", "The gap in r²SCAN is typically 20 to 30% too narrow, by our tests."], "values": {"filled_shells": {"Mn 3d": {"electrons_per_atom": 5.0, "centre_eV": -4.1, "lower_mark_eV": -4.5, "upper_mark_eV": -3.4}, "N 2p": {"electrons_per_atom": 4.3, "centre_eV": -2.28, "lower_mark_eV": -4.3, "upper_mark_eV": -0.5}}, "shares_within_0.3_eV_of_the_valence_band_top_percent": {"N 2p": 96, "Mn 3d": 1, "the rest": 3}, "shares_within_0.3_eV_of_the_conduction_band_bottom_percent": {"Mn 3d": 51, "N 2p": 40, "the rest": 9}, "shares_of_the_highest_filled_state_percent": {"N 2p": 98, "the rest": 2}, "shares_of_the_lowest_empty_state_percent": {"Mn 3d": 53, "N 2p": 35, "the rest": 12}}, "structure": {"origin_choice": 2, "cell": {"a": 6.339, "b": 6.436, "c": 4.796}, "sites": [["Li", "2a", 0.25, 0.25, 0.1828], ["Li", "8g", 0.0072, 0.5482, 0.2563], ["Mn", "2b", 0.25, 0.75, 0.7801], ["N", "4e", 0.25, 0.53, 0.9736], ["N", "4f", 0.5285, 0.25, 0.4145]], "relaxed_in": "r²SCAN", "starting_structure": "a guess, made by putting other elements into another crystal's structure, and relaxing or resizing it with learned potentials"}, "ground_state": {"method": "r²SCAN", "program": "our DFT code", "energy_above_hull_meV_per_atom": 19, "magnetic_order": "none"}, "run_times": {"this_property": ["Our DFT code, r²SCAN single point with density of states (20 atoms, 96 k-points, 972-point k-mesh for the density of states): 29 s on 16 vCPUs (Intel Xeon)."]}}